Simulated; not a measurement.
{"series": "Paramagnetic pairs with F on a site of O in θ-Al₂O₃, at the charge -1", "what_changes": "its partner (a small v is a vacancy)", "about": "These values are gathered from the members' own records, and the series may have further members that aren't given here. A pair of members is compared in the methods that have both. The methods disagree on it if two put it in opposite orders, each by more than any stated margin, and it's otherwise too close to tell if one is within that margin. Signs are counted likewise. A percentage is null where the mean size is within the margin. Agreement between methods doesn't show that they're right.", "quantities": [{"quantity": "the principal hyperfine coupling of ²⁷Al, for the shell and along the axis where it's largest in HSE06, in MHz", "methods_and_checks": ["These are calculated by DFT in VASP, in HSE06, a dielectric-dependent PBE0, r²SCAN and PBEsol, all at HSE06's static structure, with no spin–orbit coupling. Even in the hybrids, a small isotropic part can be off by tens of per cent or more for that reason, as each record's tests on radicals show. Each cell has one k-point. For the same spin density a coupling goes as 1/S. Against measured couplings, HSE06's median error in size was 7% for nuclei other than transition-metal guests' own, which passed our check, and 39% for those, which missed it: d³ and d⁵ ions were too small, and the d⁷ and d⁸ ions of Co, Ni and Cu too large."], "members": [{"member": "F_O, S = 1/2", "note": "on site 1 of O's 3 kinds (3 Al at a mean 1.83 Å in the crystal) and site 3 of O's 3 kinds (3 Al at a mean 1.79 Å in the crystal)", "HSE06": 599.0, "DD-PBE0": 600.0, "r²SCAN": 602.0, "PBEsol": 584.0}, {"member": "H_i, S = 1/2", "note": "on site 1 of O's 3 kinds (3 Al at a mean 1.83 Å in the crystal); never the lowest charge", "HSE06": 729.0, "DD-PBE0": 734.0, "r²SCAN": 708.0, "PBEsol": 660.0}, {"member": "Hf_Al, S = 1/2", "note": "on site 1 of O's 3 kinds (3 Al at a mean 1.83 Å in the crystal) and site 2 of Al's 2 kinds (6 O at a mean 1.93 Å in the crystal)", "HSE06": 285.0, "DD-PBE0": 286.0, "r²SCAN": 306.0, "PBEsol": 275.0}, {"member": "Mg_Al, S = 1/2", "note": "on site 1 of O's 3 kinds (3 Al at a mean 1.83 Å in the crystal) and site 2 of Al's 2 kinds (6 O at a mean 1.93 Å in the crystal); never the lowest charge", "HSE06": 662.0, "DD-PBE0": 670.0, "r²SCAN": 635.0, "PBEsol": 580.0}, {"member": "N_O, S = 1/2", "note": "on site 1 of O's 3 kinds (3 Al at a mean 1.83 Å in the crystal) and site 2 of O's 3 kinds (4 Al at a mean 1.93 Å in the crystal); never the lowest charge", "HSE06": 535.0, "DD-PBE0": 543.0, "r²SCAN": 515.0, "PBEsol": 464.0}], "agreement": {"margin": 1.0, "all methods": {"on_each_member's_sign": {"agree": 5, "disagree": 0}, "on_each_pair's_order": {"agree": 9, "disagree": 1}}, "DD-PBE0 against HSE06": {"on_each_member's_sign": {"agree": 5, "disagree": 0}, "on_each_pair's_order": {"agree": 10, "disagree": 0}, "mean_difference": 4.6, "mean_absolute_difference_as_percent_of_the_mean_size": 0.8, "mean_absolute_difference_in_changes_between_members_as_percent_of_their_mean_size": 2.1}, "r²SCAN against HSE06": {"on_each_member's_sign": {"agree": 5, "disagree": 0}, "on_each_pair's_order": {"agree": 10, "disagree": 0}, "mean_difference": -8.8, "mean_absolute_difference_as_percent_of_the_mean_size": 3.3, "mean_absolute_difference_in_changes_between_members_as_percent_of_their_mean_size": 11.8}, "PBEsol against HSE06": {"on_each_member's_sign": {"agree": 5, "disagree": 0}, "on_each_pair's_order": {"agree": 9, "disagree": 1}, "mean_difference": -49.4, "mean_absolute_difference_as_percent_of_the_mean_size": 8.8, "mean_absolute_difference_in_changes_between_members_as_percent_of_their_mean_size": 19.7}}}, {"quantity": "the principal hyperfine coupling of ¹⁷O, for the shell and along the axis where it's largest in HSE06, in MHz", "methods_and_checks": ["These are calculated by DFT in VASP, in HSE06, a dielectric-dependent PBE0, r²SCAN and PBEsol, all at HSE06's static structure, with no spin–orbit coupling. Even in the hybrids, a small isotropic part can be off by tens of per cent or more for that reason, as each record's tests on radicals show. Each cell has one k-point. For the same spin density a coupling goes as 1/S. Against measured couplings, HSE06's median error in size was 7% for nuclei other than transition-metal guests' own, which passed our check, and 39% for those, which missed it: d³ and d⁵ ions were too small, and the d⁷ and d⁸ ions of Co, Ni and Cu too large."], "members": [{"member": "F_O, S = 1/2", "note": "on site 1 of O's 3 kinds (3 Al at a mean 1.83 Å in the crystal) and site 3 of O's 3 kinds (3 Al at a mean 1.79 Å in the crystal)", "HSE06": -66.7, "DD-PBE0": -66.6, "r²SCAN": -69.5, "PBEsol": -69.2}, {"member": "H_i, S = 1/2", "note": "on site 1 of O's 3 kinds (3 Al at a mean 1.83 Å in the crystal); never the lowest charge", "HSE06": -162.0, "DD-PBE0": -164.0, "r²SCAN": -164.0, "PBEsol": -148.0}, {"member": "Hf_Al, S = 1/2", "note": "on site 1 of O's 3 kinds (3 Al at a mean 1.83 Å in the crystal) and site 2 of Al's 2 kinds (6 O at a mean 1.93 Å in the crystal)", "HSE06": -57.9, "DD-PBE0": -58.2, "r²SCAN": -62.4, "PBEsol": -57.4}, {"member": "Mg_Al, S = 1/2", "note": "on site 1 of O's 3 kinds (3 Al at a mean 1.83 Å in the crystal) and site 2 of Al's 2 kinds (6 O at a mean 1.93 Å in the crystal); never the lowest charge", "HSE06": -185.0, "DD-PBE0": -189.0, "r²SCAN": -186.0, "PBEsol": -161.0}, {"member": "N_O, S = 1/2", "note": "on site 1 of O's 3 kinds (3 Al at a mean 1.83 Å in the crystal) and site 2 of O's 3 kinds (4 Al at a mean 1.93 Å in the crystal); never the lowest charge", "HSE06": -186.0, "DD-PBE0": -190.0, "r²SCAN": -185.0, "PBEsol": -159.0}], "agreement": {"margin": 1.0, "all methods": {"on_each_member's_sign": {"agree": 5, "disagree": 0}, "on_each_pair's_order": {"agree": 9, "disagree": 0, "too_close_to_tell": 1}}, "DD-PBE0 against HSE06": {"on_each_member's_sign": {"agree": 5, "disagree": 0}, "on_each_pair's_order": {"agree": 9, "disagree": 0, "too_close_to_tell": 1}, "mean_difference": -2.04, "mean_absolute_difference_as_percent_of_the_mean_size": 1.6, "mean_absolute_difference_in_changes_between_members_as_percent_of_their_mean_size": 3.2}, "r²SCAN against HSE06": {"on_each_member's_sign": {"agree": 5, "disagree": 0}, "on_each_pair's_order": {"agree": 9, "disagree": 0, "too_close_to_tell": 1}, "mean_difference": -1.86, "mean_absolute_difference_as_percent_of_the_mean_size": 1.7, "mean_absolute_difference_in_changes_between_members_as_percent_of_their_mean_size": 3.4}, "PBEsol against HSE06": {"on_each_member's_sign": {"agree": 5, "disagree": 0}, "on_each_pair's_order": {"agree": 9, "disagree": 0, "too_close_to_tell": 1}, "mean_difference": 12.6, "mean_absolute_difference_as_percent_of_the_mean_size": 10.3, "mean_absolute_difference_in_changes_between_members_as_percent_of_their_mean_size": 22.0}}}]}